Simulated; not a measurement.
{"material": "amorphous Si₇₉Sc₂₁ oxide", "family": "silicate, aluminate and oxynitride glasses", "design": {"Al": 0, "Mg": 0, "Sr": 0, "La": 0, "Y": 0, "Sc": 21, "Ta": 0, "Ti": 0, "nitrogen": 0}, "nominal_atomic_percent": {"Si": 27.29, "Sc": 7.25, "O": 65.46}, "method": "One small cell of this glass, which a learned potential quenched from the melt. r²SCAN in the DFT code relaxed the atoms without spin, in a cell whose volume the potential had set, and HSE06 was run on the result. A gap lies between a cell's highest filled and lowest empty levels at Γ, so tail and defect states count. The formation energy is from the elements' crystals and O₂ and N₂ molecules, with no correction. The quench is many orders of magnitude faster than any real melt's, and the glass has no hydrogen or pores, so a deposited film may be denser or lighter. This composition may crystallise or unmix when it is really melted.", "check_against_measurements": "None of these values has been checked against measurements.", "atoms_in_the_cell": {"O": 53, "Sc": 6, "Si": 22}, "shows_crystalline_order": false, "formation_energy_ev_per_atom": -3.057, "r2scan_gap_ev": 4.309, "hse06_gap_ev": 5.648, "relaxation": {"converged": true, "steps": 8, "energy_change_ev": -0.12, "largest_force_left_ev_per_angstrom": 0.028}, "structure_from_the_learned_potential": {"cubic_cell_side_angstrom": 10.586, "positions_angstrom": {"O": [[10.506, 6.066, 4.245], [7.434, 9.771, 7.031], [4.592, 6.11, 6.87], [8.398, 7.479, 3.56], [9.421, 1.745, 3.876], [2.127, 7.947, 5.771], [5.957, 1.747, 0.592], [8.814, 3.37, 1.919], [3.416, 0.17, 7.243], [5.829, 8.013, 3.421], [3.384, 0.593, 4.631], [4.427, 3.017, 4.78], [4.843, 4.202, 2.448], [1.173, 4.604, 5.955], [8.684, 6.443, 0.131], [6.923, 8.288, 1.066], [10.238, 8.486, 5.068], [4.48, 9.201, 1.48], [8.947, 2.982, 9.625], [1.154, 10.389, 5.928], [6.834, 7.364, 5.753], [5.223, 9.06, 8.285], [8.194, 1.433, 6.043], [7.148, 2.957, 4.104], [7.606, 8.264, 9.15], [6.717, 5.032, 7.303], [0.348, 3.081, 7.875], [4.944, 6.608, 1.366], [0.193, 7.941, 2.411], [6.934, 0.257, 9.281], [0.48, 3.69, 3.418], [2.112, 2.178, 6.171], [5.629, 2.593, 8.612], [4.38, 0.483, 9.667], [0.195, 1.593, 1.763], [9.327, 3.873, 5.395], [1.141, 9.945, 0.897], [5.329, 1.323, 2.996], [0.561, 4.161, 10.252], [0.917, 7.637, 10.348], [5.852, 5.238, 4.695], [2.706, 9.052, 9.088], [2.842, 4.064, 7.949], [5.741, 0.783, 5.622], [9.336, 8.969, 0.446], [2.066, 6.553, 8.336], [0.459, 8.548, 7.712], [3.251, 5.367, 4.38], [2.708, 1.456, 1.094], [6.642, 4.489, 0.763], [4.193, 4.784, 10.299], [0.702, 1.474, 9.856], [7.497, 9.729, 4.538]], "Sc": [[8.662, 4.511, 0.244], [6.674, 2.851, 2.21], [5.093, 4.412, 8.274], [4.382, 0.546, 1.356], [2.223, 5.086, 9.679], [2.74, 6.17, 6.132]], "Si": [[0.247, 8.618, 0.924], [1.5, 7.996, 8.846], [8.134, 7.938, 0.064], [4.54, 4.489, 4.092], [10.048, 2.622, 2.696], [3.901, 9.959, 8.538], [5.525, 8.057, 1.83], [4.778, 1.452, 4.506], [7.141, 8.149, 4.349], [0.048, 4.555, 4.725], [10.525, 2.853, 9.424], [1.647, 3.418, 7.027], [6.085, 5.963, 6.148], [1.239, 0.968, 0.734], [7.224, 0.155, 5.784], [5.145, 5.06, 1.035], [2.509, 0.641, 5.994], [9.997, 7.526, 3.784], [6.805, 9.45, 8.45], [8.458, 2.56, 4.919], [5.821, 1.376, 9.608], [0.833, 8.818, 6.116]]}}, "structure_relaxed_by_dft": {"cubic_cell_side_angstrom": 10.586, "positions_angstrom": {"O": [[10.493, 6.096, 4.325], [7.424, 9.755, 7.037], [4.587, 6.07, 6.822], [8.415, 7.505, 3.564], [9.458, 1.746, 3.822], [2.124, 7.936, 5.806], [5.949, 1.747, 0.605], [8.745, 3.43, 1.935], [3.45, 0.105, 7.251], [5.83, 7.992, 3.413], [3.434, 0.588, 4.653], [4.437, 3.031, 4.785], [4.823, 4.18, 2.44], [1.185, 4.56, 5.917], [8.709, 6.415, 0.091], [6.871, 8.182, 1.02], [10.238, 8.528, 5.097], [4.475, 9.205, 1.482], [9.007, 2.963, 9.656], [1.18, 10.402, 5.918], [6.843, 7.344, 5.741], [5.248, 9.045, 8.345], [8.27, 1.38, 6.02], [7.147, 2.882, 4.119], [7.658, 8.274, 9.143], [6.712, 5.012, 7.269], [0.327, 3.051, 7.836], [4.858, 6.59, 1.414], [0.215, 7.934, 2.45], [6.936, 0.275, 9.287], [0.444, 3.76, 3.358], [2.193, 2.162, 6.221], [5.651, 2.613, 8.632], [4.382, 0.499, 9.675], [0.142, 1.751, 1.608], [9.314, 3.855, 5.357], [1.068, 9.987, 0.966], [5.325, 1.316, 2.999], [0.67, 4.104, 10.21], [0.888, 7.684, 10.374], [5.864, 5.24, 4.657], [2.716, 9.057, 9.151], [2.814, 4.117, 7.907], [5.778, 0.837, 5.651], [9.288, 8.949, 0.53], [2.049, 6.592, 8.364], [0.478, 8.608, 7.744], [3.257, 5.386, 4.372], [2.685, 1.446, 1.126], [6.587, 4.496, 0.732], [4.186, 4.8, 10.276], [0.773, 1.432, 9.787], [7.45, 9.728, 4.541]], "Sc": [[8.567, 4.49, 0.212], [6.649, 2.838, 2.233], [5.09, 4.4, 8.213], [4.367, 0.544, 1.368], [2.238, 5.096, 9.655], [2.723, 6.152, 6.133]], "Si": [[0.214, 8.631, 0.973], [1.492, 8.03, 8.881], [8.133, 7.902, 0.063], [4.534, 4.499, 4.083], [10.02, 2.684, 2.645], [3.923, 9.942, 8.581], [5.489, 8.037, 1.831], [4.81, 1.467, 4.519], [7.136, 8.143, 4.344], [0.037, 4.558, 4.711], [10.575, 2.82, 9.409], [1.638, 3.4, 7.013], [6.082, 5.952, 6.112], [1.223, 0.991, 0.711], [7.238, 0.151, 5.796], [5.101, 5.062, 1.034], [2.558, 0.614, 6.009], [10.007, 7.552, 3.825], [6.825, 9.461, 8.476], [8.491, 2.512, 4.893], [5.821, 1.39, 9.623], [0.848, 8.838, 6.145]]}}, "run_times": ["a learned potential's quench at 7 K/ps in LAMMPS, 4 melts to a run, 4 runs (400 to 402 atoms): 5,118 to 5,184 s each on 4 vCPUs (AMD EPYC).", "a learned potential's quench of 6 small cells in LAMMPS (81 atoms): 230 s on 4 vCPUs (AMD EPYC).", "r²SCAN relaxation, 6 runs (81 atoms): 18 to 52 s each on 16 vCPUs (AMD EPYC).", "r²SCAN single point, 6 runs (81 atoms): 7 to 10 s each on 16 vCPUs (AMD EPYC, Intel Xeon).", "HSE06 single point, 6 runs (81 atoms): 16 to 27 s each on 16 vCPUs (AMD EPYC, Intel Xeon)."]}